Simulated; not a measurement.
{"material": "P6/mmm YSi₂(11-20) on P6₃/mmc BaAgSb(10-10)", "family": "metals on semiconductors and insulators", "design": {"substrate": "BaAgSb", "film": "YSi2 P6/mmm", "fit": 1}, "method": "One abrupt interface between two stoichiometric slabs in vacuum, at 0 K, with the film strained to the substrate. Indices are on the axes of each space group's standard setting. Each crystal was relaxed beforehand in r²SCAN+rVV10 in VASP. The learned potential PET-MAD ranked its faces and endings, and with D3 chose the arrangement, and but for magnetic metals and some other magnets set the film's thinning and inner displacements and each slab's far face, which DFT holds as they are. r²SCAN+rVV10 in our DFT code (PAW, 480 eV, dipole correction) relaxed up to 6 Å on each side of the interface, and the same atoms of each slab alone, for up to three pairs of endings. The values are those of the pair with the highest work of separation less the cost of its two cuts, which is the potential's less what the bare slabs gain in DFT. Band edges are those of the unstrained bulk crystals in HSE06, plus any spin–orbit shift from r²SCAN in VASP, lined up by the atoms' potentials in each slab's middle, and followed to the interface along any field there.", "check_against_measurements": {"summary": "The barriers were compared with published measurements on 249 pairs, whatever face was measured and with a pair's two barriers related by its measured gap, and were 0.45 eV off for electrons and 0.53 for holes (root mean square), with the largest misses on wide gaps. Their differences between two substrates under one metal beat predicting none, though for electrons only narrowly without the gaps of over 5 eV, but those between two metals on one substrate didn't: they were 0.44 eV off against 0.38, though 70% of those measured at 0.2 eV or more had the right sign. The works were compared with those of 62 pairs, mostly from liquid drops on ceramics or glass and then raised by 28% (the median by which the solid metals' calculated surface energies exceed their liquids' measured surface tensions), and were 0.76 J/m² too high on average, most of all on nitrides, SiC and diamond, and their differences were worse than predicting none (1.04 against 0.54 J/m²). The dipole is unchecked. Where two metals' barriers were calculated to differ by 0.65 eV or more, the measured difference was typically a third of that, so a ranking of metals is the calculation's, and may not hold in real contacts. The 25 electron barriers that were calculated at 0.6 eV or less, with 1.5 eV or more for holes, were 0.5 eV too low on average. About a fifth of the library was added after this comparison: most of its magnets, ordered alloys and semimetals, every crystal of over 24 atoms, and those with Pr, Nd or a noble gas. Eleven electron barriers with those metals, seven of them Cr's, were then 0.77 eV off, or 0.43 without Cr on BN, which was 2.2 eV too low. Three more were stopped unfinished.", "properties": {"electron barrier": {"bar": "missed, with an error in a change of substrate of 0.63 eV, against a bar of 0.40 and 1.31 for predicting no change", "least_change_taken_as_resolved": "0.65 eV"}, "hole barrier": {"bar": "missed, with an error in a change of substrate of 0.80 eV, against a bar of 0.40 and 1.71 for predicting no change", "least_change_taken_as_resolved": "0.8 eV"}}, "failed": {"a barrier's change between two metals on one substrate": "an error of 0.44 eV, against a bar of 0.40 and 0.38 for predicting no change", "work of separation": "an error in a change of 1.04 J/m², against a bar of 0.45 and 0.54 for predicting no change"}}, "known_limit": "Against measurements of liquid metals on crystals with a gap, this method's works of separation did worse than predicting no change. They are those of ideal, clean faces, and can be many times the measured ones, above all on diamond, SiC and nitrides.", "warnings": ["Nothing tests how far the two crystals would react in time, or whether this interface could be grown. Other faces, endings or oxygen contents can give very different values."], "caution": "Some of these results are doubtful; see the notes after them.", "substrate": {"formula": "BaAgSb", "space_group": "P6_3/mmc", "lattice_lengths_A": [4.844, 4.844, 9.208], "face": "(10-10)", "cells_in_the_ending": 1, "outer_planes_before_relaxing": "Ag, Sb at 1.4 Å, Ba₂ at 2.8 Å", "on_the_relaxed_bare_face": "each element's outermost atom lies at a depth of 0.0 Å for Ag, 1.0 Å for Sb and 2.5 Å for Ba", "hse06_gap_eV": 0.35, "r2scan_rvv10_gap_without_spin_orbit_coupling_eV": 0.26, "spin_orbit_coupling_included": true, "bare_ionisation_energy_eV": 3.43, "bare_electron_affinity_eV": 3.08}, "film": {"formula": "YSi2", "space_group": "P6/mmm", "lattice_lengths_A": [4.067, 4.067, 3.975], "face": "(11-20)", "cells_in_the_ending": 1, "outer_planes_before_relaxing": "YSi₂, YSi₂ at 2.0 Å", "on_the_relaxed_bare_face": "each element's outermost atom lies at a depth of 0.0 Å for Si and 0.2 Å for Y", "note": "The lattice lengths are the unstrained crystal's, and the bare levels the strained film's.", "bare_work_function_eV": 3.7}, "fit": "5 cells of YSi₂(11-20) on 3 of BaAgSb(10-10), with [1-102] along [1-21-3], in 133.8 Å² and 198 atoms; the film is strained by −0.2% and −4.2% in the plane and +1.8% along its normal", "values": {"electron_barrier_eV": 0.58, "hole_barrier_eV": -0.23, "work_of_separation_J_per_m2": 0.81, "shortest_distance_across_A": 2.4, "interface_dipole_eV": 0.04}, "standard_errors": {"electron_barrier_eV": 0.23, "hole_barrier_eV": 0.23, "interface_dipole_eV": 0.23}, "definitions": {"electron_barrier_eV": "The substrate's conduction edge less the Fermi level.", "hole_barrier_eV": "The Fermi level less the substrate's valence edge.", "work_of_separation_J_per_m2": "The energy to part the interface into two relaxed slabs, with the film still strained.", "shortest_distance_across_A": "The shortest distance between an atom of the substrate and one of the film.", "interface_dipole_eV": "How far joining raises the film's levels against the substrate's, from where a common vacuum level puts them.", "standard_errors": "Rough allowances for tied endings, a field in a slab, charge in r²SCAN's bands or a semimetal's gap on the k-mesh. They aren't statistical, and leave out the method's own error."}, "search": ["the learned potential PET-MAD, with D3's dispersion, relaxed 32 placings, and has a work of separation of 0.89 J/m² for this one", "BaAgSb ends, before relaxing and in one cell of its face, in Ag, Sb at 1.4 Å, Ba₂ at 2.8 Å", "YSi₂ ends, before relaxing and in one cell of its face, in YSi₂, YSi₂ at 2.0 Å"], "other_endings": [], "bonding": "shortest distance across 2.40 Å (Si–Ag, the film's atom first); contacts within 1.17 times their covalent radii and 0.7 Å of both atoms' shortest: Si–Ag 6.7 per nm² at 2.40–2.70 Å, Y–Ag 1.5 per nm² at 3.11–3.21 Å, Y–Sb 1.5 per nm² at 3.14–3.27 Å, Y–Ba 0.7 per nm² at 4.51 Å", "structure": {"cell_A": [[4.844, 9.208, 0.0], [-9.688, 9.208, 0.0], [0.0, 0.0, 51.2]], "symbols": "Ag Sb Ba Ba Ag Sb Ag Sb Ba Ba Ag Sb Ag Sb Ba Ba Ag Sb Ag Sb Ba Ba Ag Sb Ag Sb Ba Ba Ag Sb Ag Sb Ba Ba Sb Ag Ag Sb Ba Ba Ag Sb Ag Sb Ba Ba Ag Sb Ag Sb Ba Ba Ag Sb Ag Sb Ba Ba Ag Sb Ag Sb Ba Ba Ag Sb Ag Sb Ba Ba Sb Ag Ag Sb Ba Ba Ag Sb Ag Sb Ba Ba Ag Sb Ag Sb Ba Ba Ag Sb Ag Sb Ba Ba Ag Sb Ag Sb Ba Ba Ag Sb Ag Sb Ba Ba Sb Ag Y Si Si Y Si Si Y Si Si Y Si Si Y Si Si Y Si Si Y Si Si Y Si Si Y Si Si Y Si Si Y Si Si Y Si Si Y Si Si Y Si Si Y Si Si Y Si Si Y Si Si Y Si Si Y Si Si Y Si Si Y Si Si Y Si Si Y Si Si Y Si Si Y Si Si Y Si Si Y Si Si Y Si Si Y Si Si Y Si Si", "substrate_atoms": 108, "positions_from_the_learned_potential_A": [[-2.42, 16.11, 6.66], [-4.84, 16.11, 7.72], [-2.42, 9.2, 9.21], [-2.42, 13.82, 9.21], [-4.84, 6.91, 10.52], [0.0, 11.51, 10.46], [-2.42, 11.51, 11.94], [-7.27, 6.91, 11.92], [-4.84, 9.21, 13.33], [-4.84, 13.81, 13.33], [-2.42, 16.11, 14.73], [-2.42, 11.51, 14.73], [-4.84, 11.51, 16.12], [-4.84, 16.11, 16.12], [-2.42, 9.21, 17.52], [-2.42, 13.81, 17.52], [-4.84, 6.91, 18.92], [-0.0, 11.51, 18.92], [-2.42, 11.51, 20.32], [-7.27, 6.91, 20.32], [-4.84, 9.21, 21.72], [-4.84, 13.81, 21.72], [-2.42, 16.11, 23.12], [-2.42, 11.51, 23.12], [-4.84, 11.51, 24.51], [-4.84, 16.11, 24.51], [-2.42, 9.21, 25.91], [-2.42, 13.81, 25.91], [-4.84, 6.85, 27.3], [0.03, 11.53, 27.29], [-2.42, 11.46, 28.47], [-2.44, 16.11, 28.78], [-4.82, 9.14, 29.9], [-4.88, 13.91, 30.11], [-2.38, 11.69, 31.16], [-4.83, 11.32, 32.3], [2.42, 6.9, 6.66], [0.0, 6.9, 7.72], [-7.26, 9.2, 9.21], [2.42, 4.61, 9.21], [-4.84, 16.12, 10.52], [-4.84, 11.51, 10.46], [-7.26, 11.51, 11.94], [2.42, 6.91, 11.92], [-9.69, 9.21, 13.33], [0.0, 4.6, 13.33], [2.42, 6.91, 14.73], [-7.27, 11.51, 14.73], [0.0, 2.3, 16.12], [0.0, 6.91, 16.12], [-7.27, 9.21, 17.52], [-7.27, 13.81, 17.52], [-4.84, 16.11, 18.92], [-4.84, 11.51, 18.92], [-7.27, 11.51, 20.32], [2.42, 6.91, 20.32], [-9.69, 9.21, 21.72], [0.0, 4.6, 21.72], [2.42, 6.91, 23.12], [-7.27, 11.51, 23.12], [0.0, 2.3, 24.51], [0.0, 6.91, 24.51], [-7.27, 9.21, 25.91], [-7.27, 13.81, 25.91], [-4.85, 16.15, 27.33], [-4.87, 11.54, 27.27], [-7.28, 11.56, 28.64], [2.41, 6.94, 28.79], [4.77, 9.12, 30.4], [-0.01, 4.63, 30.19], [-7.35, 11.42, 31.37], [-0.24, 2.6, 33.14], [-2.42, 6.9, 6.66], [-4.84, 6.9, 7.72], [2.43, 9.2, 9.21], [-2.42, 4.61, 9.21], [0.0, 6.91, 10.52], [0.0, 2.3, 10.46], [-2.42, 2.3, 11.94], [-2.42, 6.91, 11.92], [0.0, 9.21, 13.33], [-4.84, 4.6, 13.33], [-2.42, 6.91, 14.73], [2.42, 11.51, 14.73], [0.0, 11.51, 16.12], [-4.84, 6.91, 16.12], [2.42, 9.21, 17.52], [-2.42, 4.6, 17.52], [-0.0, 6.91, 18.92], [-0.0, 2.3, 18.92], [-2.42, 2.3, 20.32], [-2.42, 6.91, 20.32], [0.0, 9.21, 21.72], [-4.84, 4.6, 21.72], [-2.42, 6.91, 23.12], [2.42, 11.51, 23.12], [0.0, 11.51, 24.51], [-4.84, 6.91, 24.51], [2.42, 9.21, 25.91], [-2.42, 4.6, 25.91], [0.01, 6.91, 27.32], [-0.0, 2.3, 27.31], [2.44, 11.41, 28.66], [-2.4, 6.9, 28.76], [-0.03, 9.17, 30.27], [-4.82, 4.64, 30.14], [2.37, 11.55, 31.38], [-2.29, 9.9, 33.26], [-4.17, 17.35, 44.3], [-6.3, 6.9, 44.54], [-5.91, 14.91, 44.54], [-5.62, 9.07, 42.43], [-4.85, 15.2, 42.44], [-2.52, 15.83, 42.44], [-4.17, 17.36, 40.39], [-6.27, 6.92, 40.39], [-5.95, 14.9, 40.4], [-5.62, 9.07, 38.38], [-4.83, 15.19, 38.35], [-2.57, 15.82, 38.38], [-4.21, 17.31, 36.38], [-6.31, 6.96, 36.34], [-5.91, 14.84, 36.27], [-5.57, 9.09, 34.45], [-4.81, 15.14, 34.16], [-2.52, 15.86, 34.21], [-3.2, 13.67, 44.3], [-0.49, 12.43, 44.54], [-4.94, 11.23, 44.54], [-4.65, 5.38, 42.43], [-3.88, 11.51, 42.44], [-1.55, 12.15, 42.44], [-3.2, 13.67, 40.39], [-0.45, 12.44, 40.39], [-4.98, 11.22, 40.4], [-4.64, 5.4, 38.35], [-3.83, 11.54, 38.39], [-1.57, 12.14, 38.37], [-3.15, 13.71, 36.38], [-0.44, 12.4, 36.32], [-5.01, 11.23, 36.39], [-4.69, 5.41, 34.54], [-3.85, 11.68, 34.46], [-1.52, 12.3, 34.2], [-2.23, 9.99, 44.3], [0.48, 8.74, 44.54], [-3.97, 7.54, 44.54], [1.16, 10.91, 42.43], [-2.91, 7.83, 42.44], [-0.58, 8.46, 42.44], [-2.23, 9.99, 40.39], [0.52, 8.76, 40.39], [-4.01, 7.53, 40.4], [1.17, 10.91, 38.35], [-2.85, 7.86, 38.38], [-0.58, 8.47, 38.33], [-2.22, 10.0, 36.39], [0.49, 8.79, 36.22], [-3.96, 7.57, 36.34], [1.18, 10.94, 34.2], [-2.87, 7.62, 34.19], [-0.51, 8.25, 34.1], [-1.26, 6.3, 44.3], [1.45, 5.06, 44.54], [-3.0, 3.86, 44.54], [2.13, 7.23, 42.43], [-1.94, 4.15, 42.44], [0.38, 4.78, 42.44], [-1.26, 6.31, 40.39], [1.48, 5.08, 40.39], [-3.04, 3.85, 40.4], [2.12, 7.22, 38.3], [-1.91, 4.15, 38.36], [0.35, 4.76, 38.34], [-1.24, 6.32, 36.38], [1.44, 5.04, 36.27], [-2.98, 3.83, 36.28], [2.18, 7.2, 34.43], [-2.0, 4.37, 34.2], [0.3, 4.98, 34.14], [-0.3, 2.62, 44.3], [-7.27, 10.58, 44.54], [2.81, 9.38, 44.54], [-6.59, 12.75, 42.43], [3.87, 9.67, 42.44], [-8.33, 10.31, 42.44], [-0.29, 2.62, 40.39], [-7.24, 10.6, 40.39], [2.77, 9.37, 40.4], [-6.61, 12.75, 38.37], [3.88, 9.68, 38.34], [-8.39, 10.29, 38.38], [-0.3, 2.61, 36.32], [-7.31, 10.58, 36.31], [2.79, 9.42, 36.25], [-6.72, 12.7, 34.3], [3.93, 9.46, 34.17], [-8.31, 10.06, 34.25]], "relaxed_positions_A": [[-2.42, 16.11, 6.66], [-4.84, 16.11, 7.72], [-2.42, 9.2, 9.21], [-2.42, 13.82, 9.21], [-4.84, 6.91, 10.52], [0.0, 11.51, 10.46], [-2.42, 11.51, 11.94], [-7.27, 6.91, 11.92], [-4.84, 9.21, 13.33], [-4.84, 13.81, 13.33], [-2.42, 16.11, 14.73], [-2.42, 11.51, 14.73], [-4.84, 11.51, 16.12], [-4.84, 16.11, 16.12], [-2.42, 9.21, 17.52], [-2.42, 13.81, 17.52], [-4.84, 6.91, 18.92], [0.0, 11.51, 18.92], [-2.42, 11.51, 20.32], [-7.27, 6.91, 20.32], [-4.84, 9.21, 21.72], [-4.84, 13.81, 21.72], [-2.42, 16.11, 23.12], [-2.42, 11.51, 23.12], [-4.84, 11.51, 24.51], [-4.84, 16.11, 24.51], [-2.42, 9.21, 25.91], [-2.42, 13.81, 25.91], [-4.84, 6.86, 27.3], [0.04, 11.52, 27.29], [-2.42, 11.46, 28.46], [-2.43, 16.13, 28.76], [-4.8, 9.14, 29.9], [-4.86, 13.93, 30.09], [-2.38, 11.66, 31.15], [-4.82, 11.35, 32.29], [2.42, 6.9, 6.66], [0.0, 6.9, 7.72], [-7.26, 9.2, 9.21], [2.42, 4.61, 9.21], [-4.84, 16.12, 10.52], [-4.84, 11.51, 10.46], [-7.26, 11.51, 11.94], [2.42, 6.91, 11.92], [-9.69, 9.21, 13.33], [0.0, 4.6, 13.33], [2.42, 6.91, 14.73], [-7.27, 11.51, 14.73], [0.0, 2.3, 16.12], [0.0, 6.91, 16.12], [-7.27, 9.21, 17.52], [-7.27, 13.81, 17.52], [-4.84, 16.11, 18.92], [-4.84, 11.51, 18.92], [-7.27, 11.51, 20.32], [2.42, 6.91, 20.32], [-9.69, 9.21, 21.72], [0.0, 4.6, 21.72], [2.42, 6.91, 23.12], [-7.27, 11.51, 23.12], [0.0, 2.3, 24.51], [0.0, 6.91, 24.51], [-7.27, 9.21, 25.91], [-7.27, 13.81, 25.91], [-4.86, 16.16, 27.33], [-4.87, 11.54, 27.27], [-7.28, 11.56, 28.64], [2.4, 6.94, 28.81], [4.8, 9.17, 30.32], [-0.01, 4.65, 30.21], [-7.31, 11.48, 31.38], [-0.23, 2.56, 33.14], [-2.42, 6.9, 6.66], [-4.84, 6.9, 7.72], [2.43, 9.2, 9.21], [-2.42, 4.61, 9.21], [0.0, 6.91, 10.52], [0.0, 2.3, 10.46], [-2.42, 2.3, 11.94], [-2.42, 6.91, 11.92], [0.0, 9.21, 13.33], [-4.84, 4.6, 13.33], [-2.42, 6.91, 14.73], [2.42, 11.51, 14.73], [0.0, 11.51, 16.12], [-4.84, 6.91, 16.12], [2.42, 9.21, 17.52], [-2.42, 4.6, 17.52], [0.0, 6.91, 18.92], [0.0, 2.3, 18.92], [-2.42, 2.3, 20.32], [-2.42, 6.91, 20.32], [0.0, 9.21, 21.72], [-4.84, 4.6, 21.72], [-2.42, 6.91, 23.12], [2.42, 11.51, 23.12], [0.0, 11.51, 24.51], [-4.84, 6.91, 24.51], [2.42, 9.21, 25.91], [-2.42, 4.6, 25.91], [0.01, 6.91, 27.33], [-0.0, 2.29, 27.32], [2.44, 11.45, 28.65], [-2.4, 6.89, 28.75], [-0.04, 9.19, 30.23], [-4.81, 4.63, 30.09], [2.36, 11.54, 31.37], [-2.26, 9.92, 33.31], [-4.17, 17.35, 44.3], [-6.3, 6.89, 44.53], [-5.91, 14.9, 44.54], [-5.62, 9.06, 42.43], [-4.85, 15.19, 42.44], [-2.52, 15.82, 42.44], [-4.17, 17.35, 40.39], [-6.27, 6.91, 40.39], [-5.95, 14.89, 40.39], [-5.63, 9.06, 38.41], [-4.83, 15.18, 38.36], [-2.57, 15.82, 38.38], [-4.2, 17.31, 36.4], [-6.3, 6.94, 36.34], [-5.93, 14.84, 36.28], [-5.6, 9.09, 34.47], [-4.82, 15.17, 34.19], [-2.51, 15.82, 34.23], [-3.2, 13.66, 44.3], [-0.49, 12.42, 44.53], [-4.94, 11.22, 44.54], [-4.66, 5.38, 42.43], [-3.88, 11.51, 42.44], [-1.55, 12.14, 42.44], [-3.2, 13.66, 40.39], [-0.45, 12.44, 40.39], [-4.98, 11.21, 40.39], [-4.64, 5.39, 38.39], [-3.82, 11.53, 38.4], [-1.58, 12.14, 38.38], [-3.16, 13.69, 36.41], [-0.44, 12.4, 36.33], [-5.01, 11.22, 36.4], [-4.67, 5.4, 34.53], [-3.84, 11.7, 34.46], [-1.5, 12.3, 34.16], [-2.23, 9.98, 44.3], [0.48, 8.73, 44.53], [-3.98, 7.54, 44.54], [1.16, 10.9, 42.43], [-2.91, 7.82, 42.44], [-0.59, 8.46, 42.44], [-2.23, 9.98, 40.39], [0.51, 8.75, 40.39], [-4.01, 7.52, 40.39], [1.17, 10.9, 38.39], [-2.85, 7.84, 38.38], [-0.59, 8.46, 38.34], [-2.23, 9.99, 36.42], [0.48, 8.78, 36.21], [-3.98, 7.56, 36.34], [1.21, 10.94, 34.23], [-2.89, 7.65, 34.19], [-0.52, 8.23, 34.08], [-1.27, 6.3, 44.3], [1.45, 5.05, 44.53], [-3.01, 3.85, 44.54], [2.13, 7.22, 42.43], [-1.95, 4.14, 42.44], [0.38, 4.77, 42.44], [-1.26, 6.3, 40.39], [1.48, 5.07, 40.39], [-3.04, 3.84, 40.39], [2.11, 7.21, 38.35], [-1.91, 4.13, 38.37], [0.33, 4.75, 38.36], [-1.26, 6.31, 36.38], [1.45, 5.05, 36.29], [-3.0, 3.82, 36.3], [2.16, 7.18, 34.41], [-2.01, 4.3, 34.19], [0.31, 4.91, 34.16], [-0.3, 2.61, 44.3], [-7.27, 10.58, 44.53], [2.81, 9.38, 44.54], [-6.59, 12.74, 42.43], [3.87, 9.67, 42.44], [-8.34, 10.3, 42.44], [-0.29, 2.62, 40.39], [-7.24, 10.6, 40.39], [2.77, 9.37, 40.39], [-6.61, 12.74, 38.4], [3.89, 9.65, 38.35], [-8.4, 10.28, 38.4], [-0.31, 2.6, 36.36], [-7.3, 10.59, 36.35], [2.76, 9.37, 36.28], [-6.72, 12.68, 34.36], [3.91, 9.47, 34.2], [-8.3, 10.07, 34.28]], "largest_force_eV_per_A": 0.037}, "notes_on_the_results": {"warnings": ["The Fermi level has reached r²SCAN's own valence band, whose carriers hold it back, so the barriers are less sure. The edges are read just behind the relaxed atoms.", "A negative barrier's size isn't reliable, since the edges were corrected after the charge had settled, and the k-mesh misses the band's extremum. It means that there is little or no barrier, and that the other is about the gap.", "The joined cell has rearranged, moving an atom of Ag in BaAgSb by 2.8 Å, and another search could end elsewhere.", "The crystals have begun to react or mix, and the values include that. These atoms have lost at least half of their shortest bonds to their own crystal, and are bonded to the other: 1 Ag of BaAgSb (from Sb to Si)."]}, "run_times": ["structure search with the learned potential PET-MAD and D3 (198 atoms): 242 s on 16 vCPUs (AMD EPYC).", "r²SCAN+rVV10 potentials and edges of a bulk crystal in our DFT code (6 atoms): 6 s on 16 vCPUs (AMD EPYC).", "HSE06 band edges of a bulk crystal in our DFT code (6 atoms): 11 s on 16 vCPUs (AMD EPYC).", "r²SCAN+rVV10 relaxation of a slab in our DFT code, 3 runs (90 to 198 atoms): 44 to 832 s each on 16 vCPUs (AMD EPYC).", "r²SCAN+rVV10 single point of a slab in our DFT code (198 atoms): 754 s on 60 vCPUs (Intel Xeon).", "r²SCAN+rVV10 single point of a slab in our DFT code, 2 runs (90 to 108 atoms): 72 to 330 s each on 16 vCPUs (AMD EPYC)."]}